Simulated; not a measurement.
{"title": "Diffusion of Ag through MoP, as an interstitial", "series": ["Ag in conducting borides, oxides and phosphides, between the sites", "Guests in MoP, between the sites"], "method": "Plane-wave PAW DFT in our DFT code, in a neutral periodic cell of the ideal crystal, of fixed size, at 0 K, with no zero-point energy or spin–orbit coupling. The learned potential PET-OMat-S 1.0 proposed starting structures, and gives none of the values. r²SCAN relaxed them with quicker settings: a 2×2×2 k-mesh, a smearing of 0.2 eV, coarser grids, larger cores for a host's late metals, and plane waves that fade out around 390 eV. r²SCAN's energies are single points at those structures, on a 5×5×5 mesh (interpolated from a coarser one) with that cutoff at 450 eV and a search for lower electronic and magnetic states, and are extrapolated from a smearing of 0.1 eV to none. PBEsol, RPBE and optB86b-vdW gave single points on the coarse mesh, with spin only where r²SCAN has moments and with those structures stretched to each one's own lattice, and take r²SCAN's correction for the mesh. HSE06 did likewise at r²SCAN's lattice, for r²SCAN's lowest form and highest saddle alone, though a hybrid on so coarse a mesh is unreliable in a conductor.", "search": "The potential found 9 forms and tried 55 paths between them. r²SCAN then made 14 relaxations, screened the saddles that could matter by single points, and made 3 climbing-image elastic bands, from bent starts. No saddle's vibrations were calculated. The search lets the guest push out a host atom that stays near, but adds no other defect to the ideal crystal. This is diffusion through the perfect lattice, while in a real film grain boundaries are often much faster.", "definitions": "The migration barrier is the highest saddle of the lowest path found on which the guest can travel without end, over the defect's lowest form. The highest saddle over the guest's own element is the solution energy plus the barrier. The guest comes from face-centred cubic Ag. A relaxation volume is by how much the defect would swell the crystal at a fixed shape (which the bulk modulus also assumes), and directions are on the conventional cell's three axes.", "known_errors": "Interstitials' barriers in compounds haven't been checked against measurements. In tests, a final mesh 1.6 times as dense moved 9 barriers by 0.01 eV on average (0.4% of their size, and 0.03 eV at most), and 21 vacancies' formation energies by 0.03 eV on average (1.4% of their size, and 0.13 eV at most). Cells of twice the size moved 14 barriers by 0.09 eV on average (3.0% of their size, and 0.39 eV at most), and 12 vacancies' formation energies by 0.07 eV on average (2.3% of their size, and 0.29 eV at most). VASP in our DFT code's place moved 7 barriers by 0.01 eV on average (0.3% of their size, and 0.02 eV at most), and 4 vacancies' formation energies by 0.01 eV on average (0.3% of their size, and 0.02 eV at most). The search can miss a lower path or form. Of 53 routes that a test searched again, twice as hard and with other potentials, 4 ended with a saddle or a resting form over 0.1 eV lower, and 2 with one that much higher, by up to 23% of the barrier. ", "host": {"name": "MoP", "structure": "WC type", "space_group": "P-6m2 (187)", "r²SCAN lattice constants, Å": [3.236, 3.236, 3.181], "r²SCAN bulk modulus, GPa": 233, "supercell": "128 sites, at least 12.73 Å from their images", "formation energy, eV per atom": {"r²SCAN": -0.71, "PBEsol": -0.76, "RPBE": -0.63, "optB86b-vdW": -0.69}, "r²SCAN mean Bader charges, e": {"Mo": 0.81, "P": -0.81}, "r²SCAN chemical potentials, in eV from the pure elements'": {"Mo-rich": {"Mo": 0.0, "P": -1.41}, "P-rich": {"Mo": -1.41, "P": 0.0}}}, "values": {"migration barrier, eV": {"r²SCAN": 0.92, "PBEsol": 0.85, "RPBE": 0.81, "optB86b-vdW": 0.93, "HSE06": 0.97}, "solution energy, eV": {"r²SCAN": 7.49, "PBEsol": 7.31, "RPBE": 7.27, "optB86b-vdW": 7.26}, "highest saddle over the guest's own element, eV": {"r²SCAN": 8.42, "PBEsol": 8.16, "RPBE": 8.08, "optB86b-vdW": 8.18}, "directions": "That barrier is for travel within the (0 0 1) plane or any equivalent.", "migration barrier in all three dimensions, eV": {"r²SCAN": 1.7, "PBEsol": 1.76, "RPBE": 1.59, "optB86b-vdW": 1.65}, "agreement": "r²SCAN, PBEsol, RPBE and optB86b-vdW put the migration barrier from 0.81 to 0.93 eV, a spread of 13% of r²SCAN's value."}, "rates": {"about": "Each is log₁₀ of a rate in s⁻¹, as ν exp(−E/kT) with that functional's energy. ν is 3.2 THz, the frequency in a sine-shaped well of the limiting hop's r²SCAN height, length and mass. That leaves out the entropy and the number of equivalent hops, which can add two or more decades, and an error of 0.1 eV is 0.75 decades at 400 °C.", "one interstitial's passages over the highest saddle": {"100 °C": {"r²SCAN": 0.0, "PBEsol": 1.0, "RPBE": 1.5, "optB86b-vdW": -0.0}, "400 °C": {"r²SCAN": 5.6, "PBEsol": 6.1, "RPBE": 6.4, "optB86b-vdW": 5.6}, "800 °C": {"r²SCAN": 8.2, "PBEsol": 8.5, "RPBE": 8.7, "optB86b-vdW": 8.2}}}, "the lowest form, in r²SCAN": {"form": "The guest lies off the sites, 1.87 Å from the nearest.", "guest's nearest atoms' distances, Å": {"P": [2.18, 2.18, 2.18], "Mo": [2.6, 2.6, 2.6, 2.61, 2.61, 2.61]}, "guest's Bader charge, e": -0.53, "guest's Bader volume, Å³": 13.3, "guest's moment, μB": 0.0, "relaxation volume, Å³": 22.4, "atoms around the guest (x y z from it, Å)": "P 1.89 1.10 0.01; P 0.00 -2.18 0.01; P -1.89 1.09 0.01; Mo 1.75 -1.01 -1.63; Mo 0.00 2.03 -1.64; Mo -1.75 -1.01 -1.64; Mo 1.75 -1.01 1.65; Mo -1.75 -1.01 1.65; Mo 0.00 2.02 1.65"}, "the highest saddle, in r²SCAN": {"on a hop in which": "the guest moves 1.72 Å and an atom of P moves 1.7 Å", "guest's nearest atoms' distances, Å": {"P": [2.28, 2.45, 2.58], "Mo": [2.48, 2.48, 2.61, 2.61]}, "guest's Bader charge, e": -0.23, "guest's Bader volume, Å³": 14.5, "guest's moment, μB": 0.0, "relaxation volume, Å³": 20.7, "atoms around the guest (x y z from it, Å)": "P 2.25 -0.40 0.00; P -2.40 0.51 0.00; Mo -0.88 1.54 -1.74; Mo -0.88 1.54 1.74; P -0.68 -2.49 0.00; Mo 1.04 -1.71 -1.66; Mo 1.04 -1.71 1.66; Mo -2.28 -1.43 1.60; Mo -2.28 -1.43 -1.60; P 0.87 0.41 3.13; P 0.87 0.41 -3.13; P -0.71 3.25 0.00; Mo 2.60 1.33 1.60; Mo 2.60 1.33 -1.60"}, "path": {"about": "Energies here are r²SCAN's with the quicker settings, over form A, which is the lowest with the final ones. These hops can be repeated without end, and each round advances the guest by 3.24 Å along [1 1 0] on average.", "forms": {"A": {"energy, eV": 0.0, "form": "The guest lies off the sites, 1.87 Å from the nearest."}, "B": {"energy, eV": 0.53, "form": "The guest is on a site of P, 0.35 Å from its centre. An atom of P (2.2 Å from the guest) lies off the sites, 2.18 Å from an atom of P."}}, "hops": [{"from": "A", "to": "B", "in which": "the guest moves 1.72 Å and an atom of P moves 1.7 Å", "top, eV": 0.88}, {"from": "B", "to": "A", "in which": "the guest moves 1.72 Å and an atom of P moves 1.7 Å", "top, eV": 0.88}]}, "run_times": ["r²SCAN relaxation of the perfect supercell, in our DFT code (128 atoms): 72 s on 16 vCPUs (AMD EPYC).", "r²SCAN single points at the full cutoff, on the fine mesh with a search for lower electronic states, and on the coarse mesh, in our DFT code (128 atoms): 1,116 s on 16 vCPUs (Intel Xeon).", "single points in PBEsol, RPBE, optB86b-vdW, in our DFT code (128 atoms): 131 s on 8 vCPUs (AMD EPYC).", "relaxations of a reference crystal or molecule in each functional, in our DFT code, 8 runs (1 to 8 atoms): 5 to 62 s each on 8 vCPUs (AMD EPYC, Intel Xeon).", "a search for forms and paths with the learned potential PET-OMat-S 1.0, which only proposes structures (129 atoms): 717 s on 8 vCPUs (Intel Xeon).", "a stretch of the search for the lowest path, which is many r²SCAN relaxations and elastic bands, in our DFT code (129 atoms): 120 s on one H100.", "r²SCAN single points at the full cutoff, on the fine mesh with a search for lower electronic states, and on the coarse mesh, in our DFT code, 3 runs (129 atoms): 35 to 38 s each on one H100.", "single points in PBEsol, RPBE, optB86b-vdW, in our DFT code (129 atoms): 22 s on one H100.", "single points in HSE06, in our DFT code (129 atoms): 58 s on one H100."]}